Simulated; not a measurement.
{"material": "Fm-3m CaS(100) on F-43m InAs(100)", "family": "junctions of semiconductors and insulators", "design": {"substrate": "InAs", "film": "CaS", "fit": 1}, "method": "One abrupt interface between two stoichiometric slabs in vacuum, at 0 K, with the film strained to the substrate. Indices are on the axes of each space group's standard setting. Each crystal was relaxed beforehand in r²SCAN+rVV10 in VASP. The learned potential PET-MAD ranked its faces and endings, and with D3 chose the arrangement, and but for magnetic metals and some other magnets set the film's thinning and inner displacements and each slab's far face, which DFT holds as they are. r²SCAN+rVV10 in our DFT code (PAW, 480 eV, dipole correction) relaxed up to 6 Å on each side of the interface, and the same atoms of each slab alone, for up to three pairs of endings. The values are those of the pair with the highest work of separation less the cost of its two cuts, which is the potential's less what the bare slabs gain in DFT. Band edges are those of the unstrained bulk crystals in HSE06, plus any spin–orbit shift from r²SCAN in VASP, lined up by the atoms' potentials in each slab's middle, and followed to the interface along any field there.", "check_against_measurements": {"summary": "The valence offsets were compared with published measurements on 103 pairs, whatever face was measured, and the conduction offsets on 40, many of them derived from measured gaps. They were 0.91 and 0.93 eV off (root mean square). Half of the valence offsets were within 0.38 eV, but 19 missed by over 1 eV, and the worst by 3.9 eV. Sorted afterwards, those with a face that is said to be made neutral by a partly filled plane, or with a warning of a field, did no better than predicting no change, and those with a gap of over 6 eV were about 1.2 eV off. The work and the dipole are unchecked. About a fifth of the library was added after this comparison: most of its magnets, ordered alloys and semimetals, every crystal of over 24 atoms, and those with Pr, Nd or a noble gas.", "properties": {"valence offset": {"bar": "missed, with a mean error in a change of 0.92 eV, against a bar of 0.35 and 1.76 for predicting no change", "least_change_taken_as_resolved": "0.95 eV"}, "conduction offset": {"bar": "missed, with a mean error in a change of 0.70 eV, against a bar of 0.35 and 1.42 for predicting no change", "least_change_taken_as_resolved": "0.95 eV"}}}, "known_limit": "Our DFT code often warns that a k-mesh, which is shifted off Γ, lacks the crystal's symmetry. For 107 bulk crystals with that warning, the HSE06 gaps were within 0.1 eV of VASP's. Its effect on the slabs is untested.", "warnings": ["Nothing tests how far the two crystals would react in time, or whether this interface could be grown. Other faces, endings or oxygen contents can give very different values."], "caution": "Some of these results are doubtful; see the notes after them.", "substrate": {"formula": "InAs", "space_group": "F-43m", "lattice_lengths_A": [6.088, 6.088, 6.088], "face": "(100)", "cells_in_the_ending": 2, "outer_planes_before_relaxing": "In, As₂ at 1.5 Å", "on_the_relaxed_bare_face": "each element's outermost atom lies at a depth of 0.0 Å for In and 0.2 Å for As", "hse06_gap_eV": 0.29, "r2scan_rvv10_gap_without_spin_orbit_coupling_eV": 0.12, "spin_orbit_coupling_included": true, "bare_ionisation_energy_eV": 4.79, "bare_electron_affinity_eV": 4.5}, "film": {"formula": "CaS", "space_group": "Fm-3m", "lattice_lengths_A": [5.684, 5.684, 5.684], "face": "(100)", "cells_in_the_ending": 1, "outer_planes_before_relaxing": "CaS, CaS at 2.8 Å", "on_the_relaxed_bare_face": "each element's outermost atom lies at a depth of 0.0 Å for S and 0.1 Å for Ca", "note": "The lattice lengths are the unstrained crystal's, and the bare levels the strained film's.", "hse06_gap_eV": 3.4, "r2scan_rvv10_gap_without_spin_orbit_coupling_eV": 2.75, "spin_orbit_coupling_included": false, "bare_ionisation_energy_eV": 5.27, "bare_electron_affinity_eV": 1.88}, "fit": "5 cells of CaS(100) on 4 of InAs(100), with [031] along [01-1], in 74.1 Å² and 134 atoms; the film is strained by −4.2% and −4.2% in the plane and +1.5% along its normal", "values": {"valence_offset_eV": -1.42, "conduction_offset_eV": 1.68, "work_of_separation_J_per_m2": 0.46, "shortest_distance_across_A": 2.7, "interface_dipole_eV": -0.94, "alignment": "straddling (type I), with the lower conduction edge in InAs and the higher valence edge in InAs"}, "standard_errors": {}, "definitions": {"valence_offset_eV": "The film's valence edge less the substrate's.", "conduction_offset_eV": "The film's conduction edge less the substrate's.", "work_of_separation_J_per_m2": "The energy to part the interface into two relaxed slabs, with the film still strained.", "shortest_distance_across_A": "The shortest distance between an atom of the substrate and one of the film.", "interface_dipole_eV": "How far joining raises the film's levels against the substrate's, from where a common vacuum level puts them."}, "search": ["the learned potential PET-MAD, with D3's dispersion, relaxed 32 placings of 2 pairs of endings, and has a work of separation of 0.49 J/m² for this one", "InAs(100) is made neutral by a partly filled outer plane, and ends, before relaxing and in 2 cells of its face, in In, As₂ at 1.5 Å", "CaS ends, before relaxing and in one cell of its face, in CaS, CaS at 2.8 Å"], "other_endings": ["in the same DFT with InAs ending in As, In₂ at 1.5 Å, which ranks 0.33 J/m² behind: valence offset −0.96 eV, conduction offset +2.15 eV, dipole −0.70 eV and work of separation 0.27 J/m², with a bare ionisation energy of 5.01 eV for InAs and S–As nearest across (its joined cell's furthest atom, of As, moved 0.80 Å; less sure, for a field in a slab and a rearranged bare slab)"], "bonding": "shortest distance across 2.70 Å (S–In, the film's atom first); contacts within 1.17 times their covalent radii and 0.7 Å of both atoms' shortest: S–In 2.7 per nm² at 2.70–2.76 Å, Ca–As 2.7 per nm² at 3.14–3.23 Å, Ca–In 1.3 per nm² at 3.36 Å", "structure": {"cell_A": [[0.0, 8.609, 0.0], [-8.609, 0.0, 0.0], [0.0, 0.0, 56.0]], "symbols": "In As As In In As As In In As As In In As As In In As As In In As As In In As As In In As As In In As As In In As As In In As As In In As As In In As As In In As As In In As As In In As As In Ca S Ca S Ca S Ca S Ca S Ca S Ca S Ca S Ca S Ca S Ca S Ca S Ca S Ca S Ca S Ca S Ca S Ca S Ca S Ca S Ca S Ca S Ca S Ca S Ca S Ca S Ca S Ca S Ca S Ca S Ca S Ca S Ca S Ca S Ca S", "substrate_atoms": 64, "positions_from_the_learned_potential_A": [[-4.3, 4.3, 6.93], [-6.79, 4.31, 7.06], [-1.81, 4.31, 7.06], [-2.15, 6.46, 8.66], [-2.15, 2.15, 8.66], [-0.0, 2.15, 10.19], [-8.61, 6.46, 10.2], [-4.3, 4.3, 11.7], [-0.0, 4.3, 11.7], [-6.46, 4.3, 13.23], [-2.15, 4.3, 13.23], [-6.46, 2.15, 14.75], [-2.15, 2.15, 14.75], [-0.0, 2.15, 16.27], [0.0, 6.46, 16.27], [-4.3, 4.3, 17.79], [0.0, 4.3, 17.79], [-6.46, 4.3, 19.31], [-2.15, 4.3, 19.31], [-6.46, 2.15, 20.84], [-6.46, 6.46, 20.84], [0.0, 2.15, 22.36], [0.0, 6.46, 22.36], [-4.3, 4.3, 23.88], [0.0, 4.3, 23.88], [-6.46, 4.28, 25.36], [-2.15, 4.36, 25.44], [-2.09, 6.51, 27.02], [-2.29, 2.19, 26.92], [-0.1, 1.62, 28.37], [-8.43, 6.56, 28.59], [-8.36, 4.04, 29.01], [-8.6, 8.61, 6.93], [-2.49, 0.0, 7.06], [-6.11, 0.0, 7.06], [-6.46, 2.16, 8.66], [-6.46, 6.46, 8.66], [-4.3, 6.45, 10.19], [-4.3, 2.16, 10.2], [-0.0, 8.61, 11.7], [-4.3, 8.61, 11.7], [-2.15, 0.0, 13.23], [-6.46, 8.61, 13.23], [-2.15, 6.46, 14.75], [-6.46, 6.46, 14.75], [-4.3, 6.46, 16.27], [-4.3, 2.15, 16.27], [0.0, 0.0, 17.79], [-4.3, 0.0, 17.79], [-2.15, 0.0, 19.31], [-6.46, 0.0, 19.31], [-2.15, 6.46, 20.84], [-2.15, 2.15, 20.84], [-4.3, 6.46, 22.36], [-4.3, 2.15, 22.36], [0.0, 0.0, 23.88], [-4.3, 0.0, 23.88], [-2.16, 0.01, 25.41], [-6.45, 8.53, 25.37], [-6.54, 2.1, 26.81], [-6.36, 6.39, 26.93], [-4.23, 6.29, 28.6], [-4.5, 2.62, 28.48], [-4.73, 0.15, 29.0], [-0.05, 0.96, 48.98], [-6.08, 0.1, 49.07], [-6.08, 0.1, 46.17], [-0.05, 0.96, 46.14], [-0.05, 0.96, 43.28], [-6.08, 0.1, 43.28], [-6.08, 0.1, 40.4], [-0.05, 0.96, 40.4], [-0.05, 0.96, 37.51], [-6.08, 0.1, 37.51], [-6.09, 0.1, 34.64], [-0.03, 0.98, 34.57], [-0.09, 0.92, 31.41], [-6.01, 0.12, 31.41], [-5.21, 2.68, 48.98], [-2.63, 1.82, 49.07], [-2.63, 1.82, 46.17], [-5.22, 2.68, 46.14], [-5.22, 2.68, 43.28], [-2.64, 1.82, 43.28], [-2.64, 1.82, 40.4], [-5.22, 2.68, 40.4], [-5.22, 2.68, 37.51], [-2.64, 1.82, 37.51], [-2.62, 1.81, 34.61], [-5.23, 2.66, 34.58], [-5.14, 2.73, 31.6], [-2.62, 1.79, 31.78], [-6.94, 6.12, 48.98], [-4.35, 5.26, 49.07], [-4.35, 5.26, 46.17], [-6.94, 6.13, 46.14], [-6.94, 6.13, 43.28], [-4.36, 5.27, 43.28], [-4.36, 5.27, 40.4], [-6.94, 6.13, 40.4], [-6.94, 6.13, 37.51], [-4.36, 5.27, 37.51], [-4.38, 5.24, 34.69], [-6.94, 6.14, 34.61], [-6.95, 6.18, 31.65], [-4.4, 5.27, 31.95], [-3.49, 7.85, 48.98], [-0.91, 6.99, 49.07], [-0.91, 6.99, 46.17], [-3.49, 7.85, 46.14], [-3.5, 7.85, 43.28], [-0.92, 6.99, 43.28], [-0.92, 6.99, 40.4], [-3.5, 7.85, 40.4], [-3.5, 7.85, 37.51], [-0.92, 6.99, 37.51], [-0.9, 7.01, 34.67], [-3.52, 7.85, 34.7], [-3.45, 7.78, 31.94], [-0.92, 6.97, 31.91], [-1.77, 4.4, 48.98], [-7.8, 3.54, 49.07], [-7.8, 3.54, 46.17], [-1.77, 4.4, 46.14], [-1.78, 4.4, 43.28], [-7.8, 3.54, 43.28], [-7.8, 3.54, 40.4], [-1.78, 4.4, 40.4], [-1.78, 4.4, 37.51], [-7.8, 3.54, 37.51], [-7.79, 3.54, 34.62], [-1.76, 4.4, 34.68], [-1.85, 4.42, 31.92], [-7.82, 3.59, 31.59]], "relaxed_positions_A": [[-4.3, 4.3, 6.93], [-6.79, 4.31, 7.06], [-1.81, 4.31, 7.06], [-2.15, 6.46, 8.66], [-2.15, 2.15, 8.66], [-0.0, 2.15, 10.19], [-8.61, 6.46, 10.2], [-4.3, 4.3, 11.7], [0.0, 4.3, 11.7], [-6.46, 4.3, 13.23], [-2.15, 4.3, 13.23], [-6.46, 2.15, 14.75], [-2.15, 2.15, 14.75], [0.0, 2.15, 16.27], [0.0, 6.46, 16.27], [-4.3, 4.3, 17.79], [0.0, 4.3, 17.79], [-6.46, 4.3, 19.31], [-2.15, 4.3, 19.31], [-6.46, 2.15, 20.84], [-6.46, 6.46, 20.84], [0.0, 2.15, 22.36], [0.0, 6.46, 22.36], [-4.3, 4.3, 23.88], [0.0, 4.3, 23.88], [-6.46, 4.29, 25.36], [-2.14, 4.35, 25.43], [-2.1, 6.5, 27.02], [-2.27, 2.17, 26.93], [-0.08, 1.63, 28.39], [-8.46, 6.59, 28.6], [-8.35, 4.06, 29.02], [-8.6, 8.61, 6.93], [-2.49, 0.0, 7.06], [-6.11, 0.0, 7.06], [-6.46, 2.16, 8.66], [-6.46, 6.46, 8.66], [-4.3, 6.45, 10.19], [-4.3, 2.16, 10.2], [0.0, 8.61, 11.7], [-4.3, 8.61, 11.7], [-2.15, 0.0, 13.23], [-6.46, 8.61, 13.23], [-2.15, 6.46, 14.75], [-6.46, 6.46, 14.75], [-4.3, 6.46, 16.27], [-4.3, 2.15, 16.27], [0.0, 0.0, 17.79], [-4.3, 0.0, 17.79], [-2.15, 0.0, 19.31], [-6.46, 0.0, 19.31], [-2.15, 6.46, 20.84], [-2.15, 2.15, 20.84], [-4.3, 6.46, 22.36], [-4.3, 2.15, 22.36], [0.0, 0.0, 23.88], [-4.3, 0.0, 23.88], [-2.17, 0.0, 25.41], [-6.45, 8.54, 25.37], [-6.53, 2.11, 26.82], [-6.39, 6.4, 26.93], [-4.27, 6.27, 28.6], [-4.48, 2.61, 28.48], [-4.74, 0.14, 29.02], [-0.04, 0.96, 49.01], [-6.06, 0.1, 49.1], [-6.07, 0.1, 46.2], [-0.04, 0.97, 46.17], [-0.04, 0.97, 43.31], [-6.07, 0.1, 43.31], [-6.07, 0.1, 40.43], [-0.04, 0.97, 40.43], [-0.04, 0.97, 37.54], [-6.07, 0.1, 37.54], [-6.08, 0.11, 34.66], [-0.02, 0.99, 34.59], [-0.08, 0.93, 31.45], [-6.01, 0.13, 31.47], [-5.2, 2.69, 49.01], [-2.62, 1.82, 49.1], [-2.62, 1.83, 46.2], [-5.21, 2.69, 46.17], [-5.21, 2.69, 43.31], [-2.63, 1.83, 43.31], [-2.63, 1.83, 40.43], [-5.21, 2.69, 40.43], [-5.21, 2.69, 37.54], [-2.63, 1.83, 37.54], [-2.61, 1.82, 34.64], [-5.22, 2.66, 34.61], [-5.14, 2.73, 31.64], [-2.61, 1.79, 31.8], [-6.93, 6.13, 49.01], [-4.34, 5.27, 49.1], [-4.34, 5.27, 46.2], [-6.93, 6.13, 46.17], [-6.93, 6.13, 43.31], [-4.35, 5.27, 43.31], [-4.35, 5.27, 40.43], [-6.93, 6.13, 40.43], [-6.93, 6.13, 37.54], [-4.35, 5.27, 37.54], [-4.37, 5.25, 34.72], [-6.93, 6.14, 34.64], [-6.94, 6.18, 31.69], [-4.38, 5.27, 31.97], [-3.48, 7.85, 49.01], [-0.9, 6.99, 49.1], [-0.9, 6.99, 46.2], [-3.48, 7.85, 46.17], [-3.49, 7.85, 43.31], [-0.9, 6.99, 43.31], [-0.9, 6.99, 40.43], [-3.49, 7.85, 40.43], [-3.49, 7.85, 37.54], [-0.9, 6.99, 37.54], [-0.89, 7.01, 34.69], [-3.51, 7.85, 34.72], [-3.44, 7.79, 31.96], [-0.91, 6.97, 31.93], [-1.76, 4.41, 49.01], [-7.79, 3.55, 49.1], [-7.79, 3.55, 46.2], [-1.76, 4.41, 46.17], [-1.77, 4.41, 43.31], [-7.79, 3.55, 43.31], [-7.79, 3.55, 40.43], [-1.77, 4.41, 40.43], [-1.77, 4.41, 37.54], [-7.79, 3.55, 37.54], [-7.78, 3.55, 34.65], [-1.75, 4.4, 34.71], [-1.84, 4.42, 31.95], [-7.81, 3.59, 31.62]], "largest_force_eV_per_A": 0.032}, "notes_on_the_results": {"warnings": ["InAs's bare levels, and so the dipole, are those of its partly filled plane, and may be far from a real surface's. So may the line-up, where the crystals hardly bond.", "r²SCAN all but closes InAs's gap, so its edges are less sure.", "In the slab of CaS, the elements' potentials have shifted from the bulk's by amounts that differ by 0.35 eV, and their mean places its edges.", "Alone, the slab of InAs has rearranged, moving an atom of In by 1.2 Å, much as in the joined cell. Its bare levels are that slab's, and the work is measured against it."]}, "run_times": ["structure search with the learned potential PET-MAD and D3 (134 atoms): 210 s on 16 vCPUs (AMD EPYC).", "r²SCAN+rVV10 potentials and edges of a bulk crystal in our DFT code, 2 runs (2 atoms): 4 s each on 16 vCPUs (AMD EPYC).", "HSE06 band edges of a bulk crystal in our DFT code, 2 runs (2 atoms): 6 to 10 s each on 16 vCPUs (AMD EPYC, Intel Xeon).", "r²SCAN+rVV10 relaxation of a slab in our DFT code, 5 runs (64 to 134 atoms): 41 to 533 s each on 16 vCPUs (AMD EPYC, Intel Xeon).", "r²SCAN+rVV10 single point of a slab in our DFT code, 5 runs (64 to 134 atoms): 46 to 656 s each on 16 vCPUs (AMD EPYC, Intel Xeon)."]}